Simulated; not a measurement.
{"series": "Wet etching of SiH₂(GeH₃)–GeH₃ by HO₂⁻, as an oxidant", "what_changes": "the number of explicit waters", "about": "These values are gathered from the members' own records, and the series may have further members that aren't given here. A pair of members is compared in the methods that have both. The methods disagree on it if two put it in opposite orders, each by more than any stated margin, and it's otherwise too close to tell if one is within that margin. Signs are counted likewise. A percentage is null where the mean size is within the margin. Agreement between methods doesn't show that they're right.", "quantities": [{"quantity": "the free-energy barrier at 25 °C, in kJ/mol, as the largest rise from the separate reactants, their complex or an intermediate", "methods_and_checks": ["Each cluster is a free molecule, whose name gives the bond that breaks after a dash, or as atoms 1 and 2 of its SMILES, and one step's rate isn't a film's etch rate. The functionals' values are def2-TZVPD single points by PySCF 2.15.1, in SMD water unless another continuum is named, on B3LYP-D4's structures, which a learned potential proposed, and with B3LYP-D4's vibrations. Any CCSD(T) is Psi4 1.11's DLPNO, with MP2's correction to the basis limit and ωB97M-V's solvation. The separate reactants are the cluster alone, and the etchant with its waters, each at 1 mol/L but for water, which is pure. Every method's barrier is along the path whose top is the lowest found by ωB97M-V, though it may start from a minimum beside that path, and every method's highest free energy is on that same path, which needn't be the lowest by the other methods. These calculations missed their check against measurements. ωB97M-V's barriers are 13 kJ/mol (17%) off on average for molecules in water, and order 49 of 53 clearly different pairs rightly, but its differences are about as far off as the measured ones are large. Against films' etch rates it's 27 kJ/mol (30%) off for Si, Ge and their compounds, and 44 (54%) too low for metals' oxides. It orders only 24 of 35 clear pairs of films rightly, and wrongly makes nitride faster than silica in dilute HF, and Ge slower than Si in H₂O₂.", {"for": ["no further water molecules", "1 further water molecule"], "about": "The continuum alone hydrates a small ion too weakly, so with few waters the separate reactants lie too high, by tens of kJ/mol where there are none, and the levels above them are too low. The barrier can still be much higher, with so little water to carry a proton or hydrate the group that leaves."}, "In our oxidations by peroxides, ωB97M-V is on average 14 kJ/mol (about 12% of the barrier) above CCSD(T) at 100 highest saddles whose O–O is over 1.7 Å, by up to 49, but on average level with it at 292 shorter ones. So a barrier with a long O–O is probably too high, and its choice between two mechanisms with unlike O–O lengths is unreliable.", "The products' complex is the lowest oxidised form that was found, which may lie further steps beyond the last saddle."], "members": [{"member": "no further water molecules", "note": "Oxidation in several steps. Its record lists a doubt.", "ωB97M-V": 34.0, "PBE0-D3(BJ)": 30.7, "r²SCAN-D4": 26.1, "LC-ωPBE-D3(BJ)": 43.7, "CCSD(T)": 31.4, "ωB97M-V in C-PCM": 34.0}, {"member": "1 further water molecule", "note": "Oxidation in several steps.", "ωB97M-V": 38.6, "PBE0-D3(BJ)": 36.0, "r²SCAN-D4": 30.4, "LC-ωPBE-D3(BJ)": 63.3, "CCSD(T)": 36.6, "ωB97M-V in C-PCM": 36.5}, {"member": "2 further water molecules", "note": "Oxidation in several steps.", "ωB97M-V": 54.0, "PBE0-D3(BJ)": 46.8, "r²SCAN-D4": 32.6, "LC-ωPBE-D3(BJ)": 79.0, "ωB97M-V in C-PCM": 41.8}, {"member": "3 further water molecules", "note": "Oxidation in several steps.", "ωB97M-V": 70.4, "PBE0-D3(BJ)": 60.3, "r²SCAN-D4": 41.1, "LC-ωPBE-D3(BJ)": 100.0, "CCSD(T)": 58.9, "ωB97M-V in C-PCM": 61.4}, {"member": "4 further water molecules", "note": "Oxidation in several steps.", "ωB97M-V": 69.1, "PBE0-D3(BJ)": 58.5, "r²SCAN-D4": 51.5, "LC-ωPBE-D3(BJ)": 96.1, "ωB97M-V in C-PCM": 54.5}, {"member": "6 further water molecules", "note": "Oxidation in several steps.", "ωB97M-V": 69.1, "PBE0-D3(BJ)": 59.2, "r²SCAN-D4": 49.0, "LC-ωPBE-D3(BJ)": 100.0, "ωB97M-V in C-PCM": 54.6}], "agreement": {"margin": 4.0, "all methods": {"on_each_member's_sign": {"agree": 6, "disagree": 0}, "on_each_pair's_order": {"agree": 10, "disagree": 2, "too_close_to_tell": 3}}, "PBE0-D3(BJ) against ωB97M-V": {"on_each_member's_sign": {"agree": 6, "disagree": 0}, "on_each_pair's_order": {"agree": 12, "disagree": 0, "too_close_to_tell": 3}, "mean_difference": -7.28, "mean_absolute_difference_as_percent_of_the_mean_size": 13.0, "mean_absolute_difference_in_changes_between_members_as_percent_of_their_mean_size": 21.9}, "r²SCAN-D4 against ωB97M-V": {"on_each_member's_sign": {"agree": 6, "disagree": 0}, "on_each_pair's_order": {"agree": 11, "disagree": 0, "too_close_to_tell": 4}, "mean_difference": -17.4, "mean_absolute_difference_as_percent_of_the_mean_size": 31.2, "mean_absolute_difference_in_changes_between_members_as_percent_of_their_mean_size": 51.7}, "LC-ωPBE-D3(BJ) against ωB97M-V": {"on_each_member's_sign": {"agree": 6, "disagree": 0}, "on_each_pair's_order": {"agree": 12, "disagree": 0, "too_close_to_tell": 3}, "mean_difference": 24.5, "mean_absolute_difference_as_percent_of_the_mean_size": 43.8, "mean_absolute_difference_in_changes_between_members_as_percent_of_their_mean_size": 42.5}, "ωB97M-V in C-PCM against ωB97M-V": {"on_each_member's_sign": {"agree": 6, "disagree": 0}, "on_each_pair's_order": {"agree": 11, "disagree": 0, "too_close_to_tell": 4}, "mean_difference": -8.73, "mean_absolute_difference_as_percent_of_the_mean_size": 15.6, "mean_absolute_difference_in_changes_between_members_as_percent_of_their_mean_size": 39.3}, "CCSD(T) against ωB97M-V": {"on_each_member's_sign": {"agree": 3, "disagree": 0}, "on_each_pair's_order": {"agree": 3, "disagree": 0}, "mean_difference": -5.37, "mean_absolute_difference_as_percent_of_the_mean_size": 11.3, "mean_absolute_difference_in_changes_between_members_as_percent_of_their_mean_size": 26.1}}}, {"quantity": "the path's highest free energy above the separate reactants at 25 °C, in kJ/mol", "methods_and_checks": ["Each cluster is a free molecule, whose name gives the bond that breaks after a dash, or as atoms 1 and 2 of its SMILES, and one step's rate isn't a film's etch rate. The functionals' values are def2-TZVPD single points by PySCF 2.15.1, in SMD water unless another continuum is named, on B3LYP-D4's structures, which a learned potential proposed, and with B3LYP-D4's vibrations. Any CCSD(T) is Psi4 1.11's DLPNO, with MP2's correction to the basis limit and ωB97M-V's solvation. The separate reactants are the cluster alone, and the etchant with its waters, each at 1 mol/L but for water, which is pure. Every method's barrier is along the path whose top is the lowest found by ωB97M-V, though it may start from a minimum beside that path, and every method's highest free energy is on that same path, which needn't be the lowest by the other methods. These calculations missed their check against measurements. ωB97M-V's barriers are 13 kJ/mol (17%) off on average for molecules in water, and order 49 of 53 clearly different pairs rightly, but its differences are about as far off as the measured ones are large. Against films' etch rates it's 27 kJ/mol (30%) off for Si, Ge and their compounds, and 44 (54%) too low for metals' oxides. It orders only 24 of 35 clear pairs of films rightly, and wrongly makes nitride faster than silica in dilute HF, and Ge slower than Si in H₂O₂.", {"for": ["no further water molecules", "1 further water molecule"], "about": "The continuum alone hydrates a small ion too weakly, so with few waters the separate reactants lie too high, by tens of kJ/mol where there are none, and the levels above them are too low. The barrier can still be much higher, with so little water to carry a proton or hydrate the group that leaves."}, "In our oxidations by peroxides, ωB97M-V is on average 14 kJ/mol (about 12% of the barrier) above CCSD(T) at 100 highest saddles whose O–O is over 1.7 Å, by up to 49, but on average level with it at 292 shorter ones. So a barrier with a long O–O is probably too high, and its choice between two mechanisms with unlike O–O lengths is unreliable.", "The products' complex is the lowest oxidised form that was found, which may lie further steps beyond the last saddle."], "members": [{"member": "no further water molecules", "ωB97M-V": 27.9, "PBE0-D3(BJ)": 30.7, "r²SCAN-D4": 26.1, "LC-ωPBE-D3(BJ)": 42.3, "CCSD(T)": 31.4, "ωB97M-V in C-PCM": 29.0}, {"member": "1 further water molecule", "ωB97M-V": 38.6, "PBE0-D3(BJ)": 36.0, "r²SCAN-D4": 30.4, "LC-ωPBE-D3(BJ)": 63.3, "CCSD(T)": 36.6, "ωB97M-V in C-PCM": 36.5}, {"member": "2 further water molecules", "ωB97M-V": 54.0, "PBE0-D3(BJ)": 46.8, "r²SCAN-D4": 32.6, "LC-ωPBE-D3(BJ)": 79.0, "ωB97M-V in C-PCM": 41.8}, {"member": "3 further water molecules", "ωB97M-V": 70.4, "PBE0-D3(BJ)": 60.3, "r²SCAN-D4": 41.1, "LC-ωPBE-D3(BJ)": 100.0, "CCSD(T)": 58.9, "ωB97M-V in C-PCM": 61.4}, {"member": "4 further water molecules", "ωB97M-V": 69.1, "PBE0-D3(BJ)": 58.5, "r²SCAN-D4": 51.5, "LC-ωPBE-D3(BJ)": 96.1, "ωB97M-V in C-PCM": 54.5}, {"member": "6 further water molecules", "ωB97M-V": 69.1, "PBE0-D3(BJ)": 59.2, "r²SCAN-D4": 49.0, "LC-ωPBE-D3(BJ)": 100.0, "ωB97M-V in C-PCM": 54.6}], "agreement": {"margin": 4.0, "all methods": {"on_each_member's_sign": {"agree": 6, "disagree": 0}, "on_each_pair's_order": {"agree": 11, "disagree": 2, "too_close_to_tell": 2}}, "PBE0-D3(BJ) against ωB97M-V": {"on_each_member's_sign": {"agree": 6, "disagree": 0}, "on_each_pair's_order": {"agree": 12, "disagree": 0, "too_close_to_tell": 3}, "mean_difference": -6.27, "mean_absolute_difference_as_percent_of_the_mean_size": 13.1, "mean_absolute_difference_in_changes_between_members_as_percent_of_their_mean_size": 28.9}, "r²SCAN-D4 against ωB97M-V": {"on_each_member's_sign": {"agree": 6, "disagree": 0}, "on_each_pair's_order": {"agree": 11, "disagree": 0, "too_close_to_tell": 4}, "mean_difference": -16.4, "mean_absolute_difference_as_percent_of_the_mean_size": 29.9, "mean_absolute_difference_in_changes_between_members_as_percent_of_their_mean_size": 56.3}, "LC-ωPBE-D3(BJ) against ωB97M-V": {"on_each_member's_sign": {"agree": 6, "disagree": 0}, "on_each_pair's_order": {"agree": 12, "disagree": 0, "too_close_to_tell": 3}, "mean_difference": 25.3, "mean_absolute_difference_as_percent_of_the_mean_size": 46.1, "mean_absolute_difference_in_changes_between_members_as_percent_of_their_mean_size": 31.1}, "ωB97M-V in C-PCM against ωB97M-V": {"on_each_member's_sign": {"agree": 6, "disagree": 0}, "on_each_pair's_order": {"agree": 12, "disagree": 0, "too_close_to_tell": 3}, "mean_difference": -8.55, "mean_absolute_difference_as_percent_of_the_mean_size": 16.3, "mean_absolute_difference_in_changes_between_members_as_percent_of_their_mean_size": 37.3}, "CCSD(T) against ωB97M-V": {"on_each_member's_sign": {"agree": 3, "disagree": 0}, "on_each_pair's_order": {"agree": 3, "disagree": 0}, "mean_difference": -3.33, "mean_absolute_difference_as_percent_of_the_mean_size": 12.4, "mean_absolute_difference_in_changes_between_members_as_percent_of_their_mean_size": 35.3}}}]}